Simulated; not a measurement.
{"material": "Pnma SrSnO₃(010) on P4₂/nmc HfO₂(001)", "family": "junctions of semiconductors and insulators", "design": {"substrate": "HfO2 P4_2/nmc", "film": "SrSnO3", "fit": 1}, "method": "One abrupt interface between two stoichiometric slabs in vacuum, at 0 K, with the film strained to the substrate. Indices are on the axes of each space group's standard setting. Each crystal was relaxed beforehand in r²SCAN+rVV10 in VASP. The learned potential PET-MAD ranked its faces and endings, and with D3 chose the arrangement, and but for magnetic metals and some other magnets set the film's thinning and inner displacements and each slab's far face, which DFT holds as they are. r²SCAN+rVV10 in our DFT code (PAW, 480 eV, dipole correction) relaxed up to 6 Å on each side of the interface, and the same atoms of each slab alone, for up to three pairs of endings. The values are those of the pair with the highest work of separation less the cost of its two cuts, which is the potential's less what the bare slabs gain in DFT. Band edges are those of the unstrained bulk crystals in HSE06, plus any spin–orbit shift from r²SCAN in VASP, lined up by the atoms' potentials in each slab's middle, and followed to the interface along any field there.", "check_against_measurements": {"summary": "The valence offsets were compared with published measurements on 103 pairs, whatever face was measured, and the conduction offsets on 40, many of them derived from measured gaps. They were 0.91 and 0.93 eV off (root mean square). Half of the valence offsets were within 0.38 eV, but 19 missed by over 1 eV, and the worst by 3.9 eV. Sorted afterwards, those with a face that is said to be made neutral by a partly filled plane, or with a warning of a field, did no better than predicting no change, and those with a gap of over 6 eV were about 1.2 eV off. The work and the dipole are unchecked. About a fifth of the library was added after this comparison: most of its magnets, ordered alloys and semimetals, every crystal of over 24 atoms, and those with Pr, Nd or a noble gas.", "properties": {"valence offset": {"bar": "missed, with a mean error in a change of 0.92 eV, against a bar of 0.35 and 1.76 for predicting no change", "least_change_taken_as_resolved": "0.95 eV"}, "conduction offset": {"bar": "missed, with a mean error in a change of 0.70 eV, against a bar of 0.35 and 1.42 for predicting no change", "least_change_taken_as_resolved": "0.95 eV"}}}, "warnings": ["Nothing tests how far the two crystals would react in time, or whether this interface could be grown. Other faces, endings or oxygen contents can give very different values."], "caution": "Some of these results are doubtful; see the notes after them.", "substrate": {"formula": "HfO2", "space_group": "P4_2/nmc", "lattice_lengths_A": [3.564, 3.564, 5.152], "face": "(001)", "cells_in_the_ending": 1, "outer_planes_before_relaxing": "O, Hf at 1.0 Å, O at 2.1 Å, O at 2.6 Å", "on_the_relaxed_bare_face": "each element's outermost atom lies at a depth of 0.0 Å for O and 0.9 Å for Hf", "hse06_gap_eV": 6.3, "r2scan_rvv10_gap_without_spin_orbit_coupling_eV": 5.16, "spin_orbit_coupling_included": true, "bare_ionisation_energy_eV": 9.08, "bare_electron_affinity_eV": 2.77}, "film": {"formula": "SrSnO3", "space_group": "Pnma", "lattice_lengths_A": [5.719, 8.081, 5.718], "face": "(010)", "cells_in_the_ending": 1, "outer_planes_before_relaxing": "Sn₂O₂, O₂ at 0.6 Å, Sr₂O₂ at 2.3 Å", "on_the_relaxed_bare_face": "each element's outermost atom lies at a depth of 0.0 Å for O, 0.3 Å for Sn and 2.2 Å for Sr", "note": "The lattice lengths are the unstrained crystal's, and the bare levels the strained film's.", "hse06_gap_eV": 3.57, "r2scan_rvv10_gap_without_spin_orbit_coupling_eV": 2.65, "spin_orbit_coupling_included": true, "bare_ionisation_energy_eV": 7.1, "bare_electron_affinity_eV": 3.53}, "fit": "2 cells of SrSnO₃(010) on 5 of HfO₂(001), with [10-1] along [120], in 63.5 Å² and 205 atoms; the film is strained by −1.4% and −1.5% in the plane and +1.2% along its normal", "values": {"valence_offset_eV": 1.21, "conduction_offset_eV": -1.52, "work_of_separation_J_per_m2": 1.65, "shortest_distance_across_A": 1.97, "interface_dipole_eV": -0.76, "alignment": "straddling (type I), with the lower conduction edge in SrSnO₃ and the higher valence edge in SrSnO₃"}, "standard_errors": {}, "definitions": {"valence_offset_eV": "The film's valence edge less the substrate's.", "conduction_offset_eV": "The film's conduction edge less the substrate's.", "work_of_separation_J_per_m2": "The energy to part the interface into two relaxed slabs, with the film still strained.", "shortest_distance_across_A": "The shortest distance between an atom of the substrate and one of the film.", "interface_dipole_eV": "How far joining raises the film's levels against the substrate's, from where a common vacuum level puts them."}, "search": ["the learned potential PET-MAD, with D3's dispersion, relaxed 32 placings of 2 pairs of endings, and has a work of separation of 1.57 J/m² for this one", "HfO₂ ends, before relaxing and in one cell of its face, in O, Hf at 1.0 Å, O at 2.1 Å, O at 2.6 Å", "SrSnO₃ ends, before relaxing and in one cell of its face, in Sn₂O₂, O₂ at 0.6 Å, Sr₂O₂ at 2.3 Å"], "other_endings": ["in the same DFT with SrSnO₃ ending in Sr₂O₂, Sn₂O₂ at 1.9 Å, O₂ at 2.3 Å, which ranks 0.56 J/m² behind: valence offset +0.89 eV, conduction offset −1.84 eV, dipole −2.98 eV and work of separation 1.09 J/m², with a bare ionisation energy of 5.21 eV for SrSnO₃ and O–Hf nearest across (its joined cell's furthest atom, of O, moved 1.26 Å; less sure, for a rearranged joined cell)"], "bonding": "shortest distance across 1.97 Å (O–Hf, the film's atom first); contacts within 1.17 times their covalent radii and 0.7 Å of both atoms' shortest: O–Hf 3.1 per nm² at 1.97–2.20 Å, Sn–O 4.7 per nm² at 2.01–2.11 Å", "structure": {"cell_A": [[3.564, 7.128, 0.0], [-7.128, 3.564, 0.0], [0.0, 0.0, 51.2]], "symbols": "O Hf O O Hf O O Hf O O Hf O O Hf O O Hf O O Hf O O Hf O O Hf O O Hf O O Hf O O Hf O O Hf O O Hf O O Hf O O Hf O O Hf O O Hf O O Hf O O Hf O O Hf O O Hf O O Hf O O Hf O O Hf O O Hf O O Hf O O Hf O O Hf O O Hf O O Hf O O Hf O O Hf O O Hf O O Hf O Sr Sr O O O O Sn Sn O O Sr Sr O O O O Sn Sn O O Sr Sr O O O O Sn Sn O O Sr Sr O O O O Sn Sn O O Sr Sr O O O O Sn Sn O O Sr Sr O O O O Sn Sn O O Sr Sr O O O O Sn Sn O O Sr Sr O O O O Sn Sn O O Sr Sr O O O O Sn Sn O O Sr Sr O O O O Sn Sn O O", "substrate_atoms": 105, "positions_from_the_learned_potential_A": [[-1.81, 3.57, 6.62], [-1.8, 5.35, 7.57], [-3.59, 5.36, 8.5], [-1.8, 3.57, 9.23], [-3.59, 3.56, 10.2], [-3.57, 5.35, 11.2], [-1.78, 3.56, 11.8], [-1.78, 5.35, 12.81], [-3.56, 5.35, 13.85], [-1.78, 3.56, 14.35], [-3.56, 3.56, 15.39], [-3.56, 5.35, 16.43], [-1.78, 3.56, 16.93], [-1.78, 5.35, 17.97], [-3.56, 5.35, 19.03], [-1.79, 3.64, 19.57], [-3.55, 3.62, 20.55], [-3.84, 5.37, 21.65], [-1.96, 3.69, 22.23], [-2.13, 5.47, 23.34], [-4.0, 4.88, 24.21], [-1.81, 7.14, 6.62], [-1.8, 8.92, 7.57], [-3.59, 8.92, 8.5], [-1.8, 7.14, 9.23], [-3.59, 7.13, 10.2], [-3.57, 8.91, 11.2], [-1.78, 7.13, 11.8], [-1.78, 8.91, 12.81], [-3.56, 8.91, 13.85], [-1.78, 7.13, 14.35], [-3.56, 7.13, 15.39], [-3.56, 8.91, 16.43], [-1.78, 7.13, 16.93], [-1.78, 8.91, 17.97], [-3.56, 8.96, 19.05], [-1.79, 7.17, 19.47], [-3.51, 7.1, 20.56], [-3.84, 8.75, 21.68], [-1.79, 7.05, 22.02], [-1.57, 8.75, 23.36], [-2.59, 7.26, 24.32], [-5.37, 3.57, 6.62], [-5.37, 5.35, 7.57], [-0.02, 1.79, 8.5], [-5.37, 3.57, 9.23], [3.54, 7.13, 10.2], [-0.0, 1.78, 11.2], [-5.34, 3.56, 11.8], [-5.35, 5.35, 12.81], [0.0, 1.78, 13.85], [-5.35, 3.56, 14.35], [0.0, 0.0, 15.39], [0.0, 1.78, 16.43], [-5.35, 3.56, 16.93], [-5.35, 5.35, 17.97], [0.0, 1.96, 18.94], [-5.4, 3.64, 19.66], [-3.63, 10.52, 20.67], [-0.13, 1.73, 21.52], [-5.71, 3.38, 22.4], [-5.63, 5.24, 23.11], [-0.21, 1.92, 24.18], [1.76, 3.57, 6.62], [1.76, 5.35, 7.57], [-0.02, 5.36, 8.5], [1.76, 3.57, 9.23], [-0.02, 3.56, 10.2], [-0.0, 5.35, 11.2], [-5.34, 7.13, 11.8], [1.78, 5.35, 12.81], [-0.0, 5.35, 13.85], [1.78, 3.56, 14.35], [0.0, 3.56, 15.39], [-0.0, 5.35, 16.43], [1.78, 3.56, 16.93], [1.78, 5.35, 17.97], [0.01, 5.4, 18.95], [-5.31, 7.18, 19.57], [0.04, 3.54, 20.52], [0.03, 5.35, 21.42], [1.45, 3.49, 22.33], [1.45, 5.35, 23.06], [-0.3, 5.47, 24.07], [1.76, 7.14, 6.62], [-1.8, 1.79, 7.57], [-0.02, 8.92, 8.5], [1.76, 7.14, 9.23], [-0.02, 7.13, 10.2], [-0.0, 8.91, 11.2], [1.78, 7.13, 11.8], [-1.78, 1.78, 12.81], [-3.56, 1.78, 13.85], [1.78, 7.13, 14.35], [0.0, 7.13, 15.39], [-3.56, 1.78, 16.43], [1.78, 7.13, 16.93], [-1.78, 1.78, 17.97], [-3.58, 1.87, 19.0], [1.79, 7.2, 19.52], [-0.03, 7.14, 20.53], [-3.68, 1.84, 21.57], [1.72, 7.14, 22.11], [-1.86, 1.83, 23.0], [0.2, 8.41, 24.08], [-5.21, 6.84, 44.43], [-3.38, 10.26, 44.43], [-0.58, 2.62, 44.58], [-3.99, 3.93, 44.58], [1.74, 7.89, 42.74], [-6.1, 4.67, 42.73], [-0.58, 2.35, 42.54], [-4.15, 4.15, 42.54], [0.66, 3.97, 42.29], [-2.18, 3.6, 42.29], [0.46, 8.67, 40.47], [-1.3, 5.07, 40.47], [-0.53, 2.02, 40.49], [-4.3, 4.45, 40.49], [-2.22, 3.52, 38.72], [0.59, 4.01, 38.73], [-4.14, 4.15, 38.45], [-0.57, 2.36, 38.44], [-6.05, 4.77, 38.17], [1.84, 7.84, 38.16], [-5.16, 6.74, 36.4], [-3.4, 10.37, 36.4], [-0.62, 2.72, 36.4], [-3.98, 3.82, 36.4], [1.84, 7.85, 34.64], [-6.05, 4.76, 34.62], [-0.57, 2.36, 34.35], [-4.14, 4.15, 34.35], [0.59, 4.01, 34.07], [-2.22, 3.53, 34.08], [0.46, 8.68, 32.31], [-1.31, 5.05, 32.31], [-0.53, 2.0, 32.31], [-4.3, 4.47, 32.31], [-2.23, 3.53, 30.56], [0.57, 4.02, 30.51], [-4.13, 4.14, 30.25], [-0.58, 2.36, 30.3], [-6.03, 4.8, 30.03], [1.84, 7.83, 30.12], [-5.21, 6.75, 28.25], [-3.41, 10.53, 28.24], [-0.79, 2.56, 28.28], [-3.98, 3.71, 28.18], [1.97, 7.76, 26.53], [-5.96, 4.94, 26.58], [-0.6, 2.36, 26.2], [-4.15, 4.16, 26.16], [0.44, 4.07, 26.42], [-2.27, 3.48, 25.72], [0.14, 8.62, 44.43], [-1.6, 4.92, 44.43], [-2.36, 7.97, 44.58], [1.36, 5.71, 44.58], [-3.61, 6.11, 42.74], [-0.76, 6.46, 42.73], [-2.36, 7.7, 42.54], [1.2, 5.93, 42.54], [-1.12, 9.32, 42.29], [-3.97, 8.95, 42.29], [-4.88, 6.89, 40.47], [-3.09, 10.41, 40.47], [-2.31, 7.37, 40.49], [1.05, 6.23, 40.49], [-4.0, 8.87, 38.72], [-1.19, 9.36, 38.73], [1.21, 5.93, 38.45], [-2.35, 7.71, 38.44], [-0.71, 6.55, 38.17], [-3.51, 6.06, 38.16], [0.18, 8.52, 36.4], [-1.62, 5.02, 36.4], [-2.4, 8.07, 36.4], [1.37, 5.6, 36.4], [-3.51, 6.06, 34.64], [-0.71, 6.55, 34.62], [-2.35, 7.71, 34.35], [1.21, 5.93, 34.35], [-1.19, 9.36, 34.07], [-4.0, 8.87, 34.08], [-4.89, 6.9, 32.31], [-3.09, 10.4, 32.31], [-2.31, 7.35, 32.31], [1.05, 6.25, 32.31], [-4.01, 8.84, 30.6], [-1.19, 9.36, 30.55], [1.23, 5.92, 30.26], [-2.36, 7.72, 30.24], [-0.7, 6.57, 29.94], [-3.49, 6.06, 29.96], [0.31, 8.51, 28.32], [-1.57, 4.94, 28.2], [-2.51, 8.28, 28.18], [1.53, 5.68, 28.22], [-3.38, 6.02, 26.75], [-0.65, 6.82, 26.76], [-2.37, 7.67, 26.27], [1.04, 5.97, 26.2], [-1.75, 9.51, 25.44], [2.39, 5.48, 24.79]], "relaxed_positions_A": [[-1.81, 3.57, 6.62], [-1.8, 5.35, 7.57], [-3.59, 5.36, 8.5], [-1.8, 3.57, 9.23], [-3.59, 3.56, 10.2], [-3.57, 5.35, 11.2], [-1.78, 3.56, 11.8], [-1.78, 5.35, 12.81], [-3.56, 5.35, 13.85], [-1.78, 3.56, 14.35], [-3.56, 3.56, 15.39], [-3.56, 5.35, 16.43], [-1.78, 3.56, 16.93], [-1.78, 5.35, 17.97], [-3.56, 5.35, 19.02], [-1.8, 3.62, 19.56], [-3.55, 3.62, 20.55], [-3.84, 5.37, 21.64], [-1.95, 3.69, 22.22], [-2.13, 5.47, 23.33], [-4.01, 4.88, 24.2], [-1.81, 7.14, 6.62], [-1.8, 8.92, 7.57], [-3.59, 8.92, 8.5], [-1.8, 7.14, 9.23], [-3.59, 7.13, 10.2], [-3.57, 8.91, 11.2], [-1.78, 7.13, 11.8], [-1.78, 8.91, 12.81], [-3.56, 8.91, 13.85], [-1.78, 7.13, 14.35], [-3.56, 7.13, 15.39], [-3.56, 8.91, 16.43], [-1.78, 7.13, 16.93], [-1.78, 8.91, 17.97], [-3.55, 8.94, 19.05], [-1.79, 7.15, 19.46], [-3.51, 7.1, 20.56], [-3.85, 8.75, 21.67], [-1.79, 7.05, 22.01], [-1.55, 8.74, 23.36], [-2.58, 7.25, 24.3], [-5.37, 3.57, 6.62], [-5.37, 5.35, 7.57], [-0.02, 1.79, 8.5], [-5.37, 3.57, 9.23], [3.54, 7.13, 10.2], [-0.0, 1.78, 11.2], [-5.34, 3.56, 11.8], [-5.35, 5.35, 12.81], [0.0, 1.78, 13.85], [-5.35, 3.56, 14.35], [0.0, 0.0, 15.39], [0.0, 1.78, 16.43], [-5.35, 3.56, 16.93], [-5.35, 5.35, 17.97], [0.0, 1.94, 18.93], [-5.4, 3.63, 19.64], [-3.63, 10.51, 20.66], [-0.13, 1.72, 21.51], [-5.7, 3.36, 22.37], [-5.63, 5.23, 23.09], [-0.21, 1.9, 24.17], [1.76, 3.57, 6.62], [1.76, 5.35, 7.57], [-0.02, 5.36, 8.5], [1.76, 3.57, 9.23], [-0.02, 3.56, 10.2], [-0.0, 5.35, 11.2], [-5.34, 7.13, 11.8], [1.78, 5.35, 12.81], [0.0, 5.35, 13.85], [1.78, 3.56, 14.35], [0.0, 3.56, 15.39], [0.0, 5.35, 16.43], [1.78, 3.56, 16.93], [1.78, 5.35, 17.97], [0.0, 5.37, 18.94], [-5.31, 7.16, 19.57], [0.03, 3.54, 20.52], [0.03, 5.35, 21.41], [1.44, 3.49, 22.32], [1.45, 5.34, 23.04], [-0.3, 5.46, 24.05], [1.76, 7.14, 6.62], [-1.8, 1.79, 7.57], [-0.02, 8.92, 8.5], [1.76, 7.14, 9.23], [-0.02, 7.13, 10.2], [-0.0, 8.91, 11.2], [1.78, 7.13, 11.8], [-1.78, 1.78, 12.81], [-3.56, 1.78, 13.85], [1.78, 7.13, 14.35], [0.0, 7.13, 15.39], [-3.56, 1.78, 16.43], [1.78, 7.13, 16.93], [-1.78, 1.78, 17.97], [-3.58, 1.86, 19.0], [1.79, 7.18, 19.51], [-0.03, 7.14, 20.53], [-3.66, 1.84, 21.57], [1.72, 7.14, 22.1], [-1.85, 1.83, 22.99], [0.22, 8.38, 24.06], [-5.21, 6.83, 44.42], [-3.38, 10.26, 44.42], [-0.58, 2.62, 44.56], [-4.0, 3.93, 44.56], [1.73, 7.89, 42.72], [-6.11, 4.67, 42.72], [-0.58, 2.35, 42.53], [-4.15, 4.15, 42.53], [0.66, 3.97, 42.28], [-2.19, 3.6, 42.28], [0.46, 8.67, 40.45], [-1.31, 5.06, 40.45], [-0.54, 2.02, 40.48], [-4.3, 4.44, 40.48], [-2.22, 3.52, 38.7], [0.58, 4.01, 38.71], [-4.14, 4.14, 38.43], [-0.58, 2.36, 38.43], [-6.06, 4.76, 38.16], [1.83, 7.84, 38.15], [-5.17, 6.74, 36.39], [-3.41, 10.37, 36.39], [-0.62, 2.72, 36.39], [-3.98, 3.82, 36.39], [1.83, 7.84, 34.62], [-6.06, 4.76, 34.61], [-0.58, 2.36, 34.34], [-4.14, 4.14, 34.34], [0.59, 4.01, 34.06], [-2.22, 3.52, 34.07], [0.45, 8.68, 32.29], [-1.31, 5.05, 32.29], [-0.53, 2.0, 32.29], [-4.3, 4.47, 32.3], [-2.24, 3.52, 30.55], [0.56, 4.02, 30.5], [-4.13, 4.14, 30.24], [-0.58, 2.36, 30.29], [-6.03, 4.81, 30.01], [1.85, 7.83, 30.1], [-5.21, 6.75, 28.25], [-3.42, 10.52, 28.24], [-0.8, 2.56, 28.27], [-3.97, 3.71, 28.17], [1.97, 7.75, 26.52], [-5.96, 4.93, 26.59], [-0.6, 2.36, 26.19], [-4.15, 4.16, 26.16], [0.44, 4.07, 26.4], [-2.26, 3.48, 25.7], [0.13, 8.62, 44.42], [-1.6, 4.91, 44.42], [-2.37, 7.97, 44.56], [1.35, 5.71, 44.56], [-3.61, 6.1, 42.72], [-0.76, 6.45, 42.72], [-2.36, 7.7, 42.53], [1.2, 5.93, 42.53], [-1.12, 9.31, 42.28], [-3.97, 8.94, 42.28], [-4.89, 6.89, 40.45], [-3.09, 10.41, 40.45], [-2.32, 7.37, 40.48], [1.04, 6.23, 40.48], [-4.01, 8.87, 38.7], [-1.2, 9.35, 38.71], [1.21, 5.93, 38.43], [-2.36, 7.71, 38.43], [-0.71, 6.54, 38.16], [-3.51, 6.06, 38.15], [0.18, 8.52, 36.39], [-1.62, 5.02, 36.39], [-2.4, 8.07, 36.39], [1.37, 5.6, 36.39], [-3.52, 6.06, 34.62], [-0.71, 6.54, 34.61], [-2.36, 7.71, 34.34], [1.21, 5.93, 34.34], [-1.2, 9.35, 34.06], [-4.01, 8.87, 34.07], [-4.89, 6.9, 32.29], [-3.1, 10.39, 32.29], [-2.31, 7.35, 32.29], [1.04, 6.25, 32.3], [-4.01, 8.83, 30.58], [-1.2, 9.36, 30.53], [1.22, 5.92, 30.25], [-2.36, 7.72, 30.23], [-0.7, 6.58, 29.92], [-3.48, 6.05, 29.95], [0.31, 8.51, 28.3], [-1.56, 4.94, 28.19], [-2.51, 8.28, 28.17], [1.51, 5.68, 28.21], [-3.39, 6.03, 26.74], [-0.66, 6.82, 26.73], [-2.37, 7.67, 26.26], [1.03, 5.97, 26.17], [-1.75, 9.5, 25.41], [2.38, 5.48, 24.77]], "largest_force_eV_per_A": 0.014}, "notes_on_the_results": {"warnings": ["The joined cell has rearranged, moving an atom of O in HfO₂ by 1.9 Å and an atom of O in SrSnO₃ by 1.4 Å, and another search could end elsewhere.", "The crystals have begun to react or mix, and the values include that. These atoms have lost at least half of their shortest bonds to their own crystal, and are bonded to the other: 1 O of SrSnO₃ (from Sn to Hf)."]}, "run_times": ["structure search with the learned potential PET-MAD and D3 (205 atoms): 479 s on 16 vCPUs (Intel Xeon).", "r²SCAN+rVV10 potentials and edges of a bulk crystal in our DFT code, 2 runs (6 to 20 atoms): 4 to 15 s each on 16 vCPUs (AMD EPYC).", "HSE06 band edges of a bulk crystal in our DFT code (6 atoms): 7 s on 16 vCPUs (AMD EPYC).", "HSE06 band edges of a bulk crystal in our DFT code (20 atoms): 12 s on 60 vCPUs (AMD EPYC).", "r²SCAN+rVV10 relaxation of a slab in our DFT code, 5 runs (100 to 205 atoms): 42 to 534 s each on 16 vCPUs (AMD EPYC, Intel Xeon).", "r²SCAN+rVV10 single point of a slab in our DFT code, 2 runs (205 atoms): 322 to 346 s each on 60 vCPUs (AMD EPYC).", "r²SCAN+rVV10 single point of a slab in our DFT code, 3 runs (100 to 105 atoms): 73 to 107 s each on 16 vCPUs (AMD EPYC, Intel Xeon)."]}